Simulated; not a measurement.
{"series": "Pairs of La on a site of Zr with a defect on a site of O in monoclinic ZrO2, at the charge -1", "what_changes": "the partner", "about": "These values are gathered from the members' own records, and the series may have further members that aren't given here. A pair of members is compared in the methods that have both. The methods disagree on it if two put it in opposite orders, each by more than any stated margin, and it's otherwise too close to tell if one is within that margin. Signs are counted likewise. A percentage is null where the mean size is within the margin. Agreement between methods doesn't show that they're right.", "quantities": [{"quantity": "the relaxation volume with the Fermi level tied to the valence band's edge, in Å³", "methods_and_checks": ["Plane-wave PAW DFT, from supercells' stresses, with each method on its own lattice. Against measurements, and as a share of their mean size, HSE06 missed the volumes of 12 dopants in Si, Ge, GaAs and diamond by 20% on average, the pressure shifts of 16 levels in Si, Ge, GaAs and InP by 19%, and the traceless dipoles of 6 defects in Si and diamond by 26%, with every clear sign right. Most of those levels' shifts are largely the band's own. No other host was checked, and so no oxide or nitride."], "members": [{"member": "C on a site of O", "HSE06": 17.2, "DD-r²SCAN": 17.3, "r²SCAN": 17.4}, {"member": "Cl on a site of O", "HSE06": 17.9, "DD-r²SCAN": 17.5, "r²SCAN": 17.4}, {"member": "a vacancy of O", "HSE06": 9.1, "DD-r²SCAN": 10.0, "r²SCAN": 9.7}], "agreement": {"margin": 0.7, "all methods": {"on_each_member's_sign": {"agree": 3, "disagree": 0}, "on_each_pair's_order": {"agree": 2, "disagree": 0, "too_close_to_tell": 1}}, "DD-r²SCAN against HSE06": {"on_each_member's_sign": {"agree": 3, "disagree": 0}, "on_each_pair's_order": {"agree": 2, "disagree": 0, "too_close_to_tell": 1}, "mean_difference": 0.2, "mean_absolute_difference_as_percent_of_the_mean_size": 3.2, "mean_absolute_difference_in_changes_between_members_as_percent_of_their_mean_size": 14.8}, "r²SCAN against HSE06": {"on_each_member's_sign": {"agree": 3, "disagree": 0}, "on_each_pair's_order": {"agree": 2, "disagree": 0, "too_close_to_tell": 1}, "mean_difference": 0.1, "mean_absolute_difference_as_percent_of_the_mean_size": 2.9, "mean_absolute_difference_in_changes_between_members_as_percent_of_their_mean_size": 12.5}}}]}